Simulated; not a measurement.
{"title": "In (adatom) + Ge (top layer) → In (top layer) + Ge (adatom), on Si(001)-2×1, with its top layer of Ge", "sort": "incorporation of an adatom", "process": "epitaxy on Si from the vapour, or its doping, pretreatment or contamination", "equation": "In (adatom) + Ge (top layer) → In (top layer) + Ge (adatom)", "surface": "Si(001)-2×1, with its top layer of Ge: rows of dimers, eight to a cell. It is clean.", "series": [{"series": "incorporation of an adatom, as the dopant changes (crystal: Si; face: (001)-2×1; cover: none; top layers: with its top layer of Ge)", "what_changes": "the dopant", "here": "In"}, {"series": "incorporation of an adatom, as the top layers change (dopant: In; crystal: Si; face: (001)-2×1; cover: none)", "what_changes": "the top layers", "here": "with its top layer of Ge"}], "method": {"slab": "The slab has 7 atomic layers, and was built at the bulk's r²SCAN+rVV10 lattice constants. Its lowest two layers are held, as is the underside's ending of H. The top's reconstruction and cover were chosen, and weren't tested against others. For this record DFT relaxed all but the 64 held atoms of the slab's 145 (InGe₁₆Si₉₆H₃₂), in a periodic cell of 15.37 by 15.37 Å at 90° (2.36 nm²) that is 25 Å high.", "dft": "Plane-wave PAW DFT in our DFT code, with a cutoff of 510 eV (around which the plane waves fade out), the single k-point (0.25, 0.25), Gaussian smearing of 0.02 eV and a dipole correction. Structures were converged on r²SCAN+rVV10's own forces, to 0.03 eV/Å unless a doubt says otherwise, by our optimiser, in which a learned potential only chooses the next point. Each energy is then a single point with a search for lower electronic states, magnetic ones included. The values in HSE06-D3(BJ), rev-vdW-DF2 and RPBE are such single points on r²SCAN+rVV10's structures, and not those methods' own minima or saddles. RPBE has no dispersion term, so can put a state that dispersion binds, as it does a large adsorbed molecule, far too high.", "search": "Where a state's sites or forms were searched, that was done with the potential PET-MAD (PET-MAD-S 1.6, learned from r²SCAN without spin), with D3(BJ) added. DFT relaxed the lowest few, and its lowest is given, passing over any that were seen to have split or swapped atoms. A lower form may exist.", "warnings": "The optimiser's points go through the program's interface for dynamics, which can warn of a trajectory's energy whenever the search jumps to an unrelated structure. A real change of electronic state at a given structure shows against its single point, and is then listed as a doubt."}, "known_errors": ["This sort of energy hasn't been checked against measurements.", "On our structures, mostly of non-metals, VASP's single points repeated 133 of r²SCAN+rVV10's barriers to 0.008 eV on average (1% of their mean size), and 159 reaction energies to 0.012 eV (1%). A finer k-mesh moved such values by under 0.01 eV on average (under 1%), and by 0.17 eV at most.", "Energies are electronic ones, extrapolated to no smearing, with no zero-point, thermal or entropy terms and no spin–orbit coupling. They hold for this slab and coverage, and the slab's size wasn't varied for this case."], "values": [{"quantity": "incorporation energy", "definition": "The change in energy as an adatom of In and one Ge atom of the top layer swap roles, which is negative where that is favoured. Each adatom is in the lowest place that was found near the site, other than those in which it enters the lattice, which can be lower. No path between the two was calculated.", "eV": {"r²SCAN+rVV10": 0.66, "HSE06-D3(BJ)": 0.8, "rev-vdW-DF2": 0.58, "RPBE": 0.59}, "agreement": "The slab's 3 methods with dispersion agree on the sign, and span 0.22 eV, or 33% of r²SCAN+rVV10's value. RPBE, without dispersion, has the same sign as r²SCAN+rVV10."}], "notes": ["HSE06-D3(BJ)'s values are less sure, since the program warned of the state “In in the top layer, and the Ge atom that it displaced as an adatom nearby” (gap may close)."], "states": {"about": "All of these are r²SCAN+rVV10's, unless a key names another method. An atom's number is its place in the cell, and a bonded neighbour is any atom within about 1.3 times the sum of the covalent radii, which at a saddle can be a mere contact. Bader's charges are left out where their basins were doubtful, and on a slab with covalent bonds between like atoms, where their signs can mislead. Löwdin's are on another scale, and are too positive by the electrons that their orbitals miss, as their mean shows. Atoms' moments are Hirshfeld's. A slab's gap and edges are those of the whole thin slab at its k-points, surface states and underside included, so they aren't the material's own. Those points omit Γ, so they can overstate even the slab's gap, and serve only to compare states. The dipole is the whole cell's, and is positive where its positive end is on top.", "each": [{"state": "In as an adatom", "formula": "InGe₁₆Si₉₆H₃₂", "forms_relaxed_by_dft": 8, "bonded_neighbours_Å": {"In145": "Ge15 2.74, Ge14 2.74", "Ge11": "Si23 2.44, Si27 2.45, Ge12 2.51"}, "loewdin_charges_e": {"In145": 0.41, "Ge11": -0.18, "mean of all atoms": 0.04}, "moments_muB": {"cell": 1.0, "Ge13": 0.54}, "gap_eV": {"r²SCAN+rVV10": 0.7, "HSE06-D3(BJ)": 1.05}, "band_edges_from_the_vacuum_eV": {"r²SCAN+rVV10": {"highest_filled": -5.0, "lowest_empty": -4.3}, "HSE06-D3(BJ)": {"highest_filled": -5.11, "lowest_empty": -4.05}}, "dipole_e_Å": 0.12, "positions_Å": "Ge11 8.17 7.71 15.37; Ge12 10.56 7.70 14.61; Ge14 3.28 11.53 15.12; Ge15 8.35 11.53 14.85; Si23 7.75 5.89 13.79; Si27 7.77 9.48 13.74; In145 5.87 11.53 16.01"}, {"state": "In in the top layer, and the Ge atom that it displaced as an adatom nearby", "formula": "InGe₁₆Si₉₆H₃₂", "forms_relaxed_by_dft": 8, "bonded_neighbours_Å": {"Ge145": "Ge3 2.48, Ge15 2.53, Si31 2.50", "In11": "Si27 2.63, Si23 2.65, Ge12 2.67"}, "loewdin_charges_e": {"Ge145": 0.07, "In11": 0.26, "mean of all atoms": 0.04}, "moments_muB": {"cell": 1.0, "Si23": 0.14, "In11": 0.11}, "gap_eV": {"r²SCAN+rVV10": 0.25, "HSE06-D3(BJ)": 0.51}, "band_edges_from_the_vacuum_eV": {"r²SCAN+rVV10": {"highest_filled": -4.97, "lowest_empty": -4.72}, "HSE06-D3(BJ)": {"highest_filled": -5.08, "lowest_empty": -4.58}}, "dipole_e_Å": 0.0, "positions_Å": "Ge3 8.55 15.28 15.09; In11 8.81 7.62 14.97; Ge12 11.42 7.68 15.53; Ge15 8.32 11.61 15.20; Si23 7.76 5.50 13.76; Si27 7.69 9.71 13.83; Si31 7.70 13.42 13.58; Ge145 6.94 13.60 15.95"}]}, "run_times": ["relaxations with the learned potential PET-MAD and D3(BJ), 2 runs (145 atoms): 128 to 362 s each on 8 vCPUs (Intel Xeon).", "r²SCAN+rVV10 relaxation in our DFT code, with the learned potential PET-MAD choosing the steps, 16 runs (145 atoms): 205 to 1,483 s each on 16 vCPUs (AMD EPYC, Intel Xeon).", "r²SCAN+rVV10 single point in our DFT code, with a search for lower electronic states, 16 runs (145 atoms): 133 to 854 s each on 16 vCPUs (AMD EPYC, Intel Xeon).", "rev-vdW-DF2 single point in our DFT code, with a search for lower electronic states, 2 runs (145 atoms): 371 to 1,161 s each on 16 vCPUs (Intel Xeon).", "RPBE single point in our DFT code, with a search for lower electronic states, 2 runs (145 atoms): 256 to 343 s each on 16 vCPUs (AMD EPYC, Intel Xeon).", "HSE06-D3(BJ) single point in our DFT code, with a search for lower electronic states, 2 runs (145 atoms): 665 to 1,827 s each on 16 vCPUs (AMD EPYC, Intel Xeon)."]}